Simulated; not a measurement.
{"series": "Single impacts of Ar on β-Si₃N₄(0001) with 6.0 NH₂ and 6.0 NH per nm², along the normal, aimed at point 1 of an evenly scattered sequence", "what_changes": "the impact's energy", "about": "These values are gathered from the members' own records, and the series may have further members that aren't given here. A pair of members is compared in the methods that have both. The methods disagree on it if two put it in opposite orders, each by more than any stated margin, and it's otherwise too close to tell if one is within that margin. Signs are counted likewise. A percentage is null where the mean size is within the margin. Agreement between methods doesn't show that they're right.", "quantities": [{"quantity": "the share of its energy that the projectile takes away, in %", "methods_and_checks": ["Each value is from one trajectory of a neutral atom into a slab at rest, by Born–Oppenheimer dynamics in VASP in the functional that is named. It hasn't been checked against measurements. The periodic cells are small, which can change what leaves and the damage. Such cells were tested against much larger ones with Ar, on a learned potential. Where either cell lost an atom off its top, both lost as many in about 70%. The counts of broken bonds differed by 28% of their mean. Bonds are judged by distance."], "members": [{"member": "25 eV", "note": "In r²SCAN: The Ar is reflected, and keeps 4.64 eV (18.6% of its energy). Nothing else leaves within 256 fs. No bond is left broken or new.", "r²SCAN": 18.6}, {"member": "50 eV", "note": "In r²SCAN: The Ar is reflected, and keeps 5.09 eV (10.2% of its energy). Nothing else leaves within 283 fs. No bond is left broken or new. Its own record lists a doubt.", "r²SCAN": 10.2}]}, {"quantity": "the projectile's greatest depth beneath the host's highest atom, in Å", "methods_and_checks": ["Each value is from one trajectory of a neutral atom into a slab at rest, by Born–Oppenheimer dynamics in VASP in the functional that is named. It hasn't been checked against measurements."], "members": [{"member": "25 eV", "r²SCAN": 1.19}, {"member": "50 eV", "note": "Its own record lists a doubt.", "r²SCAN": 1.86}]}, {"quantity": "the greatest kinetic energy of any of the slab's atoms, in eV", "methods_and_checks": ["Each value is from one trajectory of a neutral atom into a slab at rest, by Born–Oppenheimer dynamics in VASP in the functional that is named. It hasn't been checked against measurements."], "members": [{"member": "25 eV", "r²SCAN": 7.56}, {"member": "50 eV", "note": "Its own record lists a doubt.", "r²SCAN": 13.91}]}, {"quantity": "the potential energy at the step with the greatest force on the projectile, in eV", "methods_and_checks": ["Single points in VASP on structures from one r²SCAN trajectory for each member, counted from the slab at rest and the projectile far away. All the methods share those structures, and what an impact leaves is partly chance, so their agreement doesn't make a jump between members a trend. No such energy has been checked against a measurement."], "members": [{"member": "25 eV", "r²SCAN": 10.68, "r²SCAN+rVV10": 10.49, "PBEsol": 9.96, "RPBE": 11.21}, {"member": "50 eV", "note": "Its own record lists a doubt.", "r²SCAN": 15.39, "r²SCAN+rVV10": 15.17, "PBEsol": 14.26, "RPBE": 15.65}], "agreement": {"margin": 0.2, "all methods": {"on_each_member's_sign": {"agree": 2, "disagree": 0}, "on_each_pair's_order": {"agree": 1, "disagree": 0}}, "r²SCAN+rVV10 against r²SCAN": {"on_each_member's_sign": {"agree": 2, "disagree": 0}, "on_each_pair's_order": {"agree": 1, "disagree": 0}, "mean_difference": -0.205, "mean_absolute_difference_as_percent_of_the_mean_size": 1.6, "mean_absolute_difference_in_changes_between_members_as_percent_of_their_mean_size": 0.6}, "PBEsol against r²SCAN": {"on_each_member's_sign": {"agree": 2, "disagree": 0}, "on_each_pair's_order": {"agree": 1, "disagree": 0}, "mean_difference": -0.925, "mean_absolute_difference_as_percent_of_the_mean_size": 7.1, "mean_absolute_difference_in_changes_between_members_as_percent_of_their_mean_size": 8.7}, "RPBE against r²SCAN": {"on_each_member's_sign": {"agree": 2, "disagree": 0}, "on_each_pair's_order": {"agree": 1, "disagree": 0}, "mean_difference": 0.395, "mean_absolute_difference_as_percent_of_the_mean_size": 3.0, "mean_absolute_difference_in_changes_between_members_as_percent_of_their_mean_size": 5.7}}}]}